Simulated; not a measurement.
{"series": "Single impacts of Ar at 25 eV on α-quartz SiO₂(0001) with 9.7 geminal silanols per nm², after adding 2.8 HF per nm², along the normal", "what_changes": "the aim", "about": "These values are gathered from the members' own records, and the series may have further members that aren't given here. A pair of members is compared in the methods that have both. The methods disagree on it if two put it in opposite orders, each by more than any stated margin, and it's otherwise too close to tell if one is within that margin. Signs are counted likewise. A percentage is null where the mean size is within the margin. Agreement between methods doesn't show that they're right.", "quantities": [{"quantity": "the share of its energy that the projectile takes away, in %", "methods_and_checks": ["Each value is from one trajectory of a neutral atom into a slab at rest, by Born–Oppenheimer dynamics in VASP in the functional that is named. It hasn't been checked against measurements. The periodic cells are small, which can change what leaves and the damage. Such cells were tested against much larger ones with Ar, on a learned potential. Where either cell lost an atom off its top, both lost as many in about 70%. The counts of broken bonds differed by 28% of their mean. Bonds are judged by distance."], "members": [{"member": "a point 0.1 Å from the highest Si atom", "note": "In r²SCAN: The Ar is reflected, and keeps 0.77 eV (3.1% of its energy). Knocked off the top: H₂O (loose before the impact) and H₂O (loose before the impact). Once relaxed, atoms of the slab that have moved by over 1 Å: 1 H (it began 0.4 Å above the host's top). The furthest move is 1.11 Å. Bonds between its remaining atoms that are broken: none. New ones: none. Its own record lists a doubt.", "r²SCAN": 3.1}, {"member": "point 1 of an evenly scattered sequence", "note": "In r²SCAN: The Ar is reflected, and keeps 1.02 eV (4.1% of its energy). Knocked off the top: H₂O (loose before the impact) and H₂O (loose before the impact). Once relaxed, atoms of the slab that have moved by over 1 Å: 3 H (the deepest began 0.1 Å beneath the host's top), of which 1 took a like atom's place (1 with no change of bonds, as when a group turns). The furthest move is 1.61 Å. Bonds between its remaining atoms that are broken: none. New ones: none. Its own record lists a doubt.", "r²SCAN": 4.1}]}, {"quantity": "the projectile's greatest depth beneath the host's highest atom, in Å", "methods_and_checks": ["Each value is from one trajectory of a neutral atom into a slab at rest, by Born–Oppenheimer dynamics in VASP in the functional that is named. It hasn't been checked against measurements."], "members": [{"member": "a point 0.1 Å from the highest Si atom", "note": "Its own record lists a doubt.", "r²SCAN": -0.09}, {"member": "point 1 of an evenly scattered sequence", "note": "Its own record lists a doubt.", "r²SCAN": -0.36}]}, {"quantity": "the greatest kinetic energy of any of the slab's atoms, in eV", "methods_and_checks": ["Each value is from one trajectory of a neutral atom into a slab at rest, by Born–Oppenheimer dynamics in VASP in the functional that is named. It hasn't been checked against measurements."], "members": [{"member": "a point 0.1 Å from the highest Si atom", "note": "Its own record lists a doubt.", "r²SCAN": 7.7}, {"member": "point 1 of an evenly scattered sequence", "note": "Its own record lists a doubt.", "r²SCAN": 8.41}]}, {"quantity": "the potential energy at the step with the greatest force on the projectile, in eV", "methods_and_checks": ["Single points in VASP on structures from one r²SCAN trajectory for each member, counted from the slab at rest and the projectile far away. All the methods share those structures, and what an impact leaves is partly chance, so their agreement doesn't make a jump between members a trend. No such energy has been checked against a measurement."], "members": [{"member": "a point 0.1 Å from the highest Si atom", "note": "Its own record lists a doubt.", "r²SCAN": 9.47, "r²SCAN+rVV10": 9.3, "PBEsol": 8.97, "RPBE": 10.13}, {"member": "point 1 of an evenly scattered sequence", "note": "Its own record lists a doubt.", "r²SCAN": 9.17, "r²SCAN+rVV10": 9.01, "PBEsol": 8.76, "RPBE": 9.87}], "agreement": {"margin": 0.2, "all methods": {"on_each_member's_sign": {"agree": 2, "disagree": 0}, "on_each_pair's_order": {"agree": 1, "disagree": 0}}, "r²SCAN+rVV10 against r²SCAN": {"on_each_member's_sign": {"agree": 2, "disagree": 0}, "on_each_pair's_order": {"agree": 1, "disagree": 0}, "mean_difference": -0.165, "mean_absolute_difference_as_percent_of_the_mean_size": 1.8, "mean_absolute_difference_in_changes_between_members_as_percent_of_their_mean_size": 3.3}, "PBEsol against r²SCAN": {"on_each_member's_sign": {"agree": 2, "disagree": 0}, "on_each_pair's_order": {"agree": 1, "disagree": 0}, "mean_difference": -0.455, "mean_absolute_difference_as_percent_of_the_mean_size": 4.9, "mean_absolute_difference_in_changes_between_members_as_percent_of_their_mean_size": 30.0}, "RPBE against r²SCAN": {"on_each_member's_sign": {"agree": 2, "disagree": 0}, "on_each_pair's_order": {"agree": 1, "disagree": 0}, "mean_difference": 0.68, "mean_absolute_difference_as_percent_of_the_mean_size": 7.3, "mean_absolute_difference_in_changes_between_members_as_percent_of_their_mean_size": 13.3}}}, {"quantity": "the lasting energy of the relaxed slab and of all that left it, in eV", "methods_and_checks": ["Single points in VASP on structures from one r²SCAN trajectory for each member, counted from the slab at rest and the projectile far away. All the methods share those structures, and what an impact leaves is partly chance, so their agreement doesn't make a jump between members a trend. No such energy has been checked against a measurement. The periodic cells are small, which can change what leaves and the damage. Such cells were tested against much larger ones with Ar, on a learned potential. Where either cell lost an atom off its top, both lost as many in about 70%. The counts of broken bonds differed by 28% of their mean. Bonds are judged by distance."], "members": [{"member": "a point 0.1 Å from the highest Si atom", "note": "Its own record lists a doubt.", "r²SCAN": 1.22, "r²SCAN+rVV10": 1.42, "PBEsol": 1.44, "RPBE": 0.64}, {"member": "point 1 of an evenly scattered sequence", "note": "Its own record lists a doubt.", "r²SCAN": 1.29, "r²SCAN+rVV10": 1.46, "PBEsol": 1.54, "RPBE": 0.8}], "agreement": {"margin": 0.3, "all methods": {"on_each_member's_sign": {"agree": 2, "disagree": 0}, "on_each_pair's_order": {"agree": 0, "disagree": 0, "too_close_to_tell": 1}}, "r²SCAN+rVV10 against r²SCAN": {"on_each_member's_sign": {"agree": 2, "disagree": 0}, "on_each_pair's_order": {"agree": 0, "disagree": 0, "too_close_to_tell": 1}, "mean_difference": 0.185, "mean_absolute_difference_as_percent_of_the_mean_size": 14.7, "mean_absolute_difference_in_changes_between_members_as_percent_of_their_mean_size": null}, "PBEsol against r²SCAN": {"on_each_member's_sign": {"agree": 2, "disagree": 0}, "on_each_pair's_order": {"agree": 0, "disagree": 0, "too_close_to_tell": 1}, "mean_difference": 0.235, "mean_absolute_difference_as_percent_of_the_mean_size": 18.7, "mean_absolute_difference_in_changes_between_members_as_percent_of_their_mean_size": null}, "RPBE against r²SCAN": {"on_each_member's_sign": {"agree": 2, "disagree": 0}, "on_each_pair's_order": {"agree": 0, "disagree": 0, "too_close_to_tell": 1}, "mean_difference": -0.535, "mean_absolute_difference_as_percent_of_the_mean_size": 42.6, "mean_absolute_difference_in_changes_between_members_as_percent_of_their_mean_size": null}}}]}